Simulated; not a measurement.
{"what": "One Kr atom of 25 eV hits Si(100)-(2×1), with one F on each dimer atom, along the normal, as an ion from a plasma would", "aimed_at": "point 1 of an evenly scattered sequence", "series": "Other records change one of the energy, the projectile, the angle, the aim and the surface.", "method": "Born–Oppenheimer dynamics on r²SCAN forces from plane-wave PAW DFT in VASP, at a cutoff of 400 eV, with the PAW files Si_GW, H_GW, F_GW_new and Kr_GW, the Γ point, Gaussian smearing of 0.08 eV and no dipole correction. Our script moved the atoms by velocity Verlet, with a varying time step. The slab was relaxed in r²SCAN, to forces of 0.02 eV/Å, and starts at rest, with no thermal or zero-point motion. The Kr arrives as a neutral atom with 25 eV far from the surface, and stands for an ion that has been neutralised on its way in. The atoms at the slab's back are on weak springs, with friction and a mass of at least 16 daltons, so that they take up the shock as a deep solid would. Atoms over 6.1 Å to the side of the first contact have a weaker friction, which takes up what would have spread sideways, unless the projectile has touched them or they're off their sites. Spin-polarised states are tried as atoms come loose. They're also tried every 70 steps while a bond is broken. If a trial's state is lower, and the atom or group that gains the moment is loose, that gets the difference back as motion, having been pulled back by too high a state. Otherwise the difference is lost. Whatever comes clear of the slab is taken out of the cell, and its energy is corrected for the rest of its way by calculating it and the slab apart. The run ends 60 fs after the last atom had 1 eV or was on its way out, or at a limit of time or steps. It goes on for up to 510 fs after the hardest collision while a halogen, or a projectile heavier than He, is driven in and most of the energy is potential, since it may then rebound. If a bond has changed, an atom other than H is over 2 Å from its place, or the slab has gained or lost an atom, it's then relaxed with its back held, which is a sudden quench.", "surface": "The slab was cut from the bulk crystal, with 7 atomic layers and an H-capped back. The lowest 2 layers and their H are held. For this impact it was repeated sideways, to 2 times the area and thickened by 2.7 Å of its crystal. The cell is Si₁₄₄F₁₆H₃₂, over 236 Å², and 13.2 Å thick. Here only 64 atoms count as its back, and the rest are free.", "known_errors": "This is one trajectory, and no yield or mean. The first collision changes smoothly with the aim and the energy, but what leaves and what damage stays can change wholly with a shift of a few tenths of an Å, as a real surface's vibrations would bring. The surface is undamaged, where one under a plasma is soon disordered. The electrons stay in their ground state, so an ion's neutralisation energy and any heating of the electrons are left out. Along the part of its path that lies no more than 1 Å outside the slab, Lindhard and Scharff's formula puts the projectile's loss to them at 1.9 eV (8% of its energy), which is only a rough guide for so slow an atom. The usual cells' sizes and frictions were tested with the learned potential NEP89 and a ZBL repulsion, on 780 impacts of Ar at 25 to 75 eV on 13 surfaces, against cells of about 800 to 1,500 atoms, which for the amorphous ones were wider but no deeper. The projectile's fate was the same in 97%, and the energy that it kept differed by a mean 0.4% of the impact's. Where either cell lost an atom off its top, both lost as many in about 70%. The counts of broken bonds differed by 28% of their mean. This sort of impact hasn't been checked against measurements.", "depths": "Depths count down from the host's top, which is the highest atom of its own elements in the slab at rest, outside any loose molecule, and are negative above that. Bonds are judged by distance.", "first_atoms_near_the_line_of_flight_in_r²SCAN": [{"atom": "Si", "depth_Å": 2.46, "off_the_line_by_Å": 1.31, "bonded_to": "4 Si", "its_shortest_bond_Å": 2.37}, {"atom": "Si", "depth_Å": 3.85, "off_the_line_by_Å": 0.63, "bonded_to": "4 Si", "its_shortest_bond_Å": 2.37}, {"atom": "Si", "depth_Å": 5.28, "off_the_line_by_Å": 1.89, "bonded_to": "4 Si", "its_shortest_bond_Å": 2.34}, {"atom": "Si", "depth_Å": 8.01, "off_the_line_by_Å": 1.31, "bonded_to": "4 Si", "its_shortest_bond_Å": 2.34}], "outcome_in_r²SCAN": "The Kr hasn't left by the end, when it's 2.1 Å beneath the host's top, with 0.5 eV of kinetic energy. Once relaxed it lies 2.5 Å beneath the host's top, 2.57 Å from the nearest Si. Nothing leaves within 663 fs. Once relaxed, atoms of the slab that have moved by over 1 Å: 3 Si (the deepest began 3.8 Å beneath the host's top). The furthest move is 1.46 Å. Bonds between its remaining atoms that are broken: 3 Si–Si. New ones: 2 Si–Si (2.34 to 2.46 Å).", "the_trajectory_in_r²SCAN": {"fs": 663, "steps": 238, "the_projectile's_greatest_depth_Å": 3.93, "its_closest_approaches_Å": {"F": 2.27, "Si": 2.02}, "falls_to_a_lower_electronic_state": ["0.03 eV at 375 fs"], "greatest_kinetic_energy_of_one_of_the_slab's_atoms_eV": {"Si": {"in_the_trajectory": 2.43, "from_a_head-on_collision_of_two_free_atoms": 18.8}, "F": {"in_the_trajectory": 0.84, "from_a_head-on_collision_of_two_free_atoms": 15.07}}, "where_the_energy_is_at_the_end_eV": {"the_motion_of_all_that_left": 0.0, "the_motion_of_all_that_stayed": 4.48, "potential_energy": 11.31, "taken_up_by_friction": 9.4, "lost_in_changes_of_electronic_state": 0.03, "lost_by_the_total's_error": -0.21}, "some_steps": {"columns": ["fs", "the projectile's depth, Å", "its kinetic energy, eV", "its nearest atom, Å", "the slab's kinetic energy, eV", "the potential energy, eV"], "rows": [[1.3, -4.17, 25.02, "F 3.37", 0.0, -0.02], [9.8, -3.52, 24.94, "F 2.89", 0.0, 0.07], [18.4, -2.87, 24.47, "F 2.50", 0.02, 0.53], [27.2, -2.22, 23.44, "F 2.28", 0.2, 1.4], [36.1, -1.57, 22.74, "F 2.34", 0.9, 1.42], [45.1, -0.93, 22.45, "F 2.63", 1.43, 1.18], [54.2, -0.28, 21.13, "Si 2.76", 1.3, 2.62], [63.8, 0.36, 18.05, "Si 2.44", 1.37, 5.65], [76.8, 1.13, 12.25, "Si 2.03", 2.54, 10.27], [105.2, 2.21, 4.33, "Si 2.12", 6.16, 14.54], [258.2, 3.92, 0.17, "Si 2.73", 5.58, 17.23], [468.2, 2.57, 0.44, "Si 2.34", 5.27, 13.38], [636.2, 1.9, 0.16, "Si 2.43", 4.77, 11.24]]}}, "the_hardest_collision": {"about": "The step with the greatest force on the projectile, before anything had left. Its potential energy counts from the slab at rest and the projectile far away, and is a single point in each method on r²SCAN's structures. ", "fs": 76.8, "depth_Å": 1.13, "nearest_atom": "Si", "distance_Å": 2.03, "r²SCAN_force_eV_per_Å": 12.2, "the_projectile's_kinetic_energy_eV": 12.25, "potential_energy_eV": {"r²SCAN": 10.27, "r²SCAN+rVV10": 10.01, "PBEsol": 9.16, "RPBE": 10.82}, "the_methods'_spread": "1.66 eV, which is 7% of the impact's energy"}, "afterwards": {"about": "The slab was relaxed in r²SCAN to forces of 0.04 eV/Å, which can leave a few tenths of an eV of strain. The lasting energy is that of this slab over the untouched slab's and the free projectile's. The other methods' are single points on r²SCAN's structures. One k-point couples the damage to its periodic images, so each method's value includes +0.30 eV, by which a shifted 2×2 mesh changes r²SCAN's on the same structures.", "lasting_energy_eV (negative is downhill)": {"r²SCAN": 6.63, "r²SCAN+rVV10": 6.42, "PBEsol": 5.56, "RPBE": 6.4}, "methods_on_its_sign": "they agree", "starting_places_with_no_like_atom_within_1_Å": "3 Si", "the_projectile's_place": "-0.52 -0.47 -2.50", "the_furthest_moves_of_over_1_Å": ["Si from -1.87 -1.72 -2.46 to -2.66 -2.54 -1.55", "Si from -0.51 -0.37 -3.85 to 0.11 0.23 -4.89", "Si from 0.85 1.00 -2.46 to 1.74 1.83 -1.93"]}, "starting_structure": {"about": "36 atoms at and beneath the first contact, relaxed in r²SCAN. All places are in Cartesian Å, with x and y from the aim, and z from the host's top. The line of flight crosses x = y = 0 at z = 3.50.", "cell": [[10.872, 10.872, 0.0], [-10.872, 10.872, 0.0], [0.0, 0.0, 27.2]], "r²SCAN_gap_on_these_k-points_eV": 1.16, "atoms": ["F -2.00 1.12 1.52", "F 0.72 3.84 1.52", "F -4.72 -1.60 1.52", "F 3.43 -4.32 1.52", "F 0.96 -1.85 1.51", "F 3.68 0.87 1.51", "F -1.75 -4.56 1.51", "Si 1.35 -2.23 0.00", "Si -2.38 1.50 0.00", "Si 4.07 0.49 0.00", "Si 0.34 4.22 0.00", "Si 3.06 -3.94 0.00", "Si -1.37 -4.94 0.00", "Si -4.09 3.21 0.00", "Si -5.09 -1.22 0.00", "Si -0.57 2.41 -1.19", "Si -3.29 -0.31 -1.19", "Si 4.87 -3.03 -1.19", "Si 2.26 -0.42 -1.20", "Si -0.45 -3.14 -1.20", "Si 4.98 2.30 -1.20", "Si 2.15 5.13 -1.20", "Si 0.85 1.00 -2.46", "Si -1.87 -1.72 -2.46", "Si 3.56 3.71 -2.46", "Si 3.57 -1.73 -2.67", "Si -1.87 3.71 -2.67", "Si 0.85 -4.44 -2.67", "Si -4.59 0.99 -2.67", "Si -0.51 -0.37 -3.85", "Si 2.21 2.35 -3.85", "Si -3.23 -3.08 -3.85", "Si 2.21 -3.08 -4.00", "Si -3.23 2.35 -4.00", "Si 0.83 -1.70 -5.28", "Si -1.84 0.97 -5.28"]}, "run_times": ["r²SCAN relaxation in VASP (192 atoms): 1,748 s on 32 vCPUs (AMD EPYC).", "single points of a free atom or molecule in VASP, in several spin states (r²SCAN) (1 atoms): 33 s on 16 vCPUs (AMD EPYC).", "a leg of a r²SCAN trajectory in VASP, 5 runs (193 atoms): 7,054 to 7,582 s each on 32 vCPUs (AMD EPYC, Intel Xeon).", "single points in VASP (r²SCAN, r²SCAN+rVV10, PBEsol, RPBE), 3 runs (192 to 193 atoms): 320 to 603 s each on 32 vCPUs (AMD EPYC, Intel Xeon).", "single points of a free atom or molecule in VASP, in several spin states (r²SCAN, r²SCAN+rVV10, PBEsol, RPBE) (1 atoms): 46 s on 16 vCPUs (AMD EPYC).", "r²SCAN relaxation in VASP, after an impact (193 atoms): 2,496 s on 32 vCPUs (AMD EPYC).", "single point in VASP (r²SCAN), 2 runs (192 to 193 atoms): 426 to 1,005 s each on 32 vCPUs (AMD EPYC, Intel Xeon).", "r²SCAN single point in VASP, with Bader's charges by critic2 (192 atoms): 302 s on 32 vCPUs (Intel Xeon)."]}